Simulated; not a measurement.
{"material": "P2₁/c MoO₂(10-1) on P6₃/mmc SrCuAs(10-10)", "family": "metals on semiconductors and insulators", "design": {"substrate": "SrCuAs", "film": "MoO2", "fit": 1}, "method": "One abrupt interface between two stoichiometric slabs in vacuum, at 0 K, with the film strained to the substrate. Indices are on the axes of each space group's standard setting. Each crystal was relaxed beforehand in r²SCAN+rVV10 in VASP. The learned potential PET-MAD ranked its faces and endings, and with D3 chose the arrangement, and but for magnetic metals and some other magnets set the film's thinning and inner displacements and each slab's far face, which DFT holds as they are. r²SCAN+rVV10 in our DFT code (PAW, 480 eV, dipole correction) relaxed up to 6 Å on each side of the interface, and the same atoms of each slab alone, for up to three pairs of endings. The values are those of the pair with the highest work of separation less the cost of its two cuts, which is the potential's less what the bare slabs gain in DFT. Band edges are those of the unstrained bulk crystals in HSE06, plus any spin–orbit shift from r²SCAN in VASP, lined up by the atoms' potentials in each slab's middle, and followed to the interface along any field there.", "check_against_measurements": {"summary": "The barriers were compared with published measurements on 249 pairs, whatever face was measured and with a pair's two barriers related by its measured gap, and were 0.45 eV off for electrons and 0.53 for holes (root mean square), with the largest misses on wide gaps. Their differences between two substrates under one metal beat predicting none, though for electrons only narrowly without the gaps of over 5 eV, but those between two metals on one substrate didn't: they were 0.44 eV off against 0.38, though 70% of those measured at 0.2 eV or more had the right sign. The works were compared with those of 62 pairs, mostly from liquid drops on ceramics or glass and then raised by 28% (the median by which the solid metals' calculated surface energies exceed their liquids' measured surface tensions), and were 0.76 J/m² too high on average, most of all on nitrides, SiC and diamond, and their differences were worse than predicting none (1.04 against 0.54 J/m²). The dipole is unchecked. Where two metals' barriers were calculated to differ by 0.65 eV or more, the measured difference was typically a third of that, so a ranking of metals is the calculation's, and may not hold in real contacts. The 25 electron barriers that were calculated at 0.6 eV or less, with 1.5 eV or more for holes, were 0.5 eV too low on average. About a fifth of the library was added after this comparison: most of its magnets, ordered alloys and semimetals, every crystal of over 24 atoms, and those with Pr, Nd or a noble gas. Eleven electron barriers with those metals, seven of them Cr's, were then 0.77 eV off, or 0.43 without Cr on BN, which was 2.2 eV too low. Three more were stopped unfinished.", "properties": {"electron barrier": {"bar": "missed, with an error in a change of substrate of 0.63 eV, against a bar of 0.40 and 1.31 for predicting no change", "least_change_taken_as_resolved": "0.65 eV"}, "hole barrier": {"bar": "missed, with an error in a change of substrate of 0.80 eV, against a bar of 0.40 and 1.71 for predicting no change", "least_change_taken_as_resolved": "0.8 eV"}}, "failed": {"a barrier's change between two metals on one substrate": "an error of 0.44 eV, against a bar of 0.40 and 0.38 for predicting no change", "work of separation": "an error in a change of 1.04 J/m², against a bar of 0.45 and 0.54 for predicting no change"}}, "known_limit": "Against measurements of liquid metals on crystals with a gap, this method's works of separation did worse than predicting no change. They are those of ideal, clean faces, and can be many times the measured ones, above all on diamond, SiC and nitrides.", "warnings": ["MoO₂ is taken to have no magnetic order, and so has no spin here, whether or not r²SCAN would give it a moment.", "Nothing tests how far the two crystals would react in time, or whether this interface could be grown. Other faces, endings or oxygen contents can give very different values."], "caution": "Some of these results are doubtful; see the notes after them.", "substrate": {"formula": "SrCuAs", "space_group": "P6_3/mmc", "lattice_lengths_A": [4.242, 4.242, 8.512], "face": "(10-10)", "cells_in_the_ending": 1, "outer_planes_before_relaxing": "Cu, As at 1.2 Å, Sr₂ at 2.4 Å", "on_the_relaxed_bare_face": "each element's outermost atom lies at a depth of 0.0 Å for Cu, 0.8 Å for As and 2.1 Å for Sr", "hse06_gap_eV": 0.52, "r2scan_rvv10_gap_without_spin_orbit_coupling_eV": 0.11, "spin_orbit_coupling_included": true, "bare_ionisation_energy_eV": 3.52, "bare_electron_affinity_eV": 2.99}, "film": {"formula": "MoO2", "space_group": "P2_1/c", "lattice_lengths_A": [5.534, 4.865, 5.636], "face": "(10-1)", "cells_in_the_ending": 1, "outer_planes_before_relaxing": "O₂, Mo₂ at 1.1 Å, O₂ at 2.2 Å, O₂ at 2.5 Å (the cut goes through a plane of O₃, and leaves it partly filled, with O₂)", "on_the_relaxed_bare_face": "each element's outermost atom lies at a depth of 0.0 Å for O and 1.2 Å for Mo", "note": "The lattice lengths are the unstrained crystal's, and the bare levels the strained film's.", "bare_work_function_eV": 4.75}, "fit": "4 cells of MoO₂(10-1) on 3 of SrCuAs(10-10), with [010] along [1-21-3], in 108.3 Å² and 228 atoms; the film is strained by +4.8% and −4.6% in the plane and +0.5% along its normal", "values": {"electron_barrier_eV": 0.67, "hole_barrier_eV": -0.14, "work_of_separation_J_per_m2": 1.4, "shortest_distance_across_A": 1.87, "interface_dipole_eV": 1.09}, "standard_errors": {"electron_barrier_eV": 0.2, "hole_barrier_eV": 0.2, "interface_dipole_eV": 0.2}, "definitions": {"electron_barrier_eV": "The substrate's conduction edge less the Fermi level.", "hole_barrier_eV": "The Fermi level less the substrate's valence edge.", "work_of_separation_J_per_m2": "The energy to part the interface into two relaxed slabs, with the film still strained.", "shortest_distance_across_A": "The shortest distance between an atom of the substrate and one of the film.", "interface_dipole_eV": "How far joining raises the film's levels against the substrate's, from where a common vacuum level puts them.", "standard_errors": "Rough allowances for tied endings, a field in a slab, charge in r²SCAN's bands or a semimetal's gap on the k-mesh. They aren't statistical, and leave out the method's own error."}, "search": ["the learned potential PET-MAD, with D3's dispersion, relaxed 32 placings, and has a work of separation of 1.24 J/m² for this one", "SrCuAs ends, before relaxing and in one cell of its face, in Cu, As at 1.2 Å, Sr₂ at 2.4 Å", "MoO₂ ends, before relaxing and in one cell of its face, in O₂, Mo₂ at 1.1 Å, O₂ at 2.2 Å, O₂ at 2.5 Å (the cut goes through a plane of O₃, and leaves it partly filled, with O₂)"], "other_endings": [], "bonding": "shortest distance across 1.87 Å (O–Cu, the film's atom first); contacts within 1.17 times their covalent radii and 0.7 Å of both atoms' shortest: O–Cu 2.8 per nm² at 1.87–2.24 Å, O–Sr 9.2 per nm² at 2.28–2.93 Å, Mo–Cu 6.5 per nm² at 2.37–2.87 Å, Mo–As 5.5 per nm² at 2.71–3.09 Å, Mo–Sr 0.9 per nm² at 3.33 Å", "structure": {"cell_A": [[4.242, 8.512, 0.0], [-8.484, 8.512, 0.0], [0.0, 0.0, 48.0]], "symbols": "Cu As Sr Sr Cu As Cu As Sr Sr Cu As Cu As Sr Sr Cu As Cu As Sr Sr Cu As Cu As Sr Sr Cu As Cu As Sr Sr As Cu Cu As Sr Sr Cu As Cu As Sr Sr Cu As Cu As Sr Sr Cu As Cu As Sr Sr Cu As Cu As Sr Sr Cu As Cu As Sr Sr As Cu Cu As Sr Sr Cu As Cu As Sr Sr Cu As Cu As Sr Sr Cu As Cu As Sr Sr Cu As Cu As Sr Sr Cu As Cu As Sr Sr As Cu O O Mo Mo O O O O Mo Mo O O O O Mo Mo O O O O Mo Mo O O O O Mo Mo O O O O Mo Mo O O O O Mo Mo O O O O Mo Mo O O O O Mo Mo O O O O Mo Mo O O O O Mo Mo O O O O Mo Mo O O O O Mo Mo O O O O Mo Mo O O O O Mo Mo O O O O Mo Mo O O O O Mo Mo O O O O Mo Mo O O O O Mo Mo O O O O Mo Mo O O", "substrate_atoms": 108, "positions_from_the_learned_potential_A": [[-2.12, 14.9, 6.61], [-4.24, 14.89, 7.45], [-2.12, 8.54, 8.72], [-2.12, 12.74, 8.71], [-4.24, 6.38, 9.88], [0.0, 10.64, 9.84], [-2.12, 10.64, 11.11], [-2.12, 14.9, 11.1], [-4.24, 8.51, 12.33], [-4.24, 12.77, 12.33], [-2.12, 14.9, 13.55], [-2.12, 10.64, 13.55], [-4.24, 10.64, 14.78], [-4.24, 14.9, 14.78], [-2.12, 8.51, 16.0], [-2.12, 12.77, 16.0], [-4.24, 6.38, 17.22], [-0.0, 10.64, 17.22], [-2.12, 10.64, 18.45], [-6.36, 6.38, 18.45], [-4.24, 8.51, 19.67], [-4.24, 12.77, 19.67], [-2.12, 14.9, 20.9], [-2.12, 10.64, 20.9], [-4.24, 10.64, 22.12], [-4.24, 14.9, 22.12], [-2.13, 8.57, 23.4], [-2.12, 12.77, 23.38], [-4.25, 6.41, 24.54], [-0.01, 10.69, 24.68], [-2.12, 10.93, 25.98], [-2.14, 14.86, 25.7], [-4.32, 8.32, 27.21], [-4.57, 12.76, 27.1], [-2.09, 11.65, 28.57], [-3.47, 13.1, 29.79], [2.12, 6.38, 6.61], [-0.0, 6.38, 7.45], [-6.36, 8.54, 8.72], [-6.36, 12.74, 8.71], [-4.24, 14.9, 9.88], [-4.24, 10.64, 9.84], [-6.36, 10.64, 11.11], [2.12, 6.38, 11.1], [-8.48, 8.51, 12.33], [0.0, 4.26, 12.33], [2.12, 6.38, 13.55], [-6.36, 10.64, 13.55], [0.0, 2.13, 14.78], [0.0, 6.38, 14.78], [-6.36, 8.51, 16.0], [-6.36, 12.77, 16.0], [-4.24, 14.9, 17.22], [-4.24, 10.64, 17.22], [-6.36, 10.64, 18.45], [2.12, 6.38, 18.45], [-8.48, 8.51, 19.67], [0.0, 4.26, 19.67], [2.12, 6.38, 20.9], [-6.36, 10.64, 20.9], [0.0, 2.13, 22.12], [0.0, 6.38, 22.12], [-6.36, 8.5, 23.38], [-6.36, 12.71, 23.33], [-4.21, 14.84, 24.52], [-4.25, 10.63, 24.7], [-6.44, 10.54, 25.88], [2.12, 6.29, 25.6], [-4.38, 16.74, 27.12], [0.02, 4.32, 26.96], [-6.53, 10.24, 28.29], [-0.2, 1.57, 29.49], [-2.12, 6.38, 6.61], [-4.24, 6.38, 7.45], [2.12, 8.54, 8.72], [-2.12, 4.23, 8.71], [-0.0, 6.38, 9.88], [0.0, 2.13, 9.84], [-2.12, 2.13, 11.11], [-2.12, 6.38, 11.1], [0.0, 8.51, 12.33], [-4.24, 4.26, 12.33], [-2.12, 6.38, 13.55], [2.12, 10.64, 13.55], [0.0, 10.64, 14.78], [-4.24, 6.38, 14.78], [2.12, 8.51, 16.0], [-2.12, 4.26, 16.0], [-0.0, 6.38, 17.22], [-0.0, 2.13, 17.22], [-2.12, 2.13, 18.45], [-2.12, 6.38, 18.45], [0.0, 8.51, 19.67], [-4.24, 4.26, 19.67], [-2.12, 6.38, 20.9], [2.12, 10.64, 20.9], [0.0, 10.64, 22.12], [-4.24, 6.38, 22.12], [2.13, 8.52, 23.34], [-2.14, 4.27, 23.36], [0.0, 6.37, 24.48], [-0.02, 2.09, 24.58], [-2.1, 2.18, 25.83], [-2.07, 6.47, 25.67], [0.23, 8.36, 26.91], [-4.02, 4.71, 27.17], [-2.04, 2.35, 28.28], [0.06, 10.93, 29.12], [-0.07, 3.84, 41.39], [-2.87, 4.25, 40.97], [1.21, 3.32, 40.1], [-1.24, 4.26, 39.93], [-2.2, 5.86, 39.21], [0.52, 4.8, 39.0], [0.72, 2.14, 38.72], [-1.85, 3.09, 38.59], [-1.7, 7.03, 37.65], [-0.81, 1.66, 37.52], [-0.61, 5.59, 36.68], [2.08, 4.4, 36.5], [-3.01, 3.9, 36.3], [-0.24, 2.9, 36.11], [-1.36, 4.4, 35.27], [-3.72, 5.27, 35.07], [0.47, 4.65, 34.24], [-2.07, 5.77, 34.04], [-1.83, 3.14, 33.84], [0.83, 1.97, 33.67], [1.03, 5.86, 32.81], [0.85, 11.18, 32.68], [2.1, 4.46, 31.8], [-0.54, 5.4, 31.59], [-0.21, 2.74, 31.35], [-2.9, 3.87, 31.2], [1.45, 3.41, 30.27], [-1.0, 4.14, 30.16], [-2.34, 5.35, 29.19], [0.62, 4.8, 29.16], [2.05, 8.1, 41.39], [-0.75, 8.51, 40.97], [3.33, 7.58, 40.1], [0.88, 8.52, 39.93], [-0.07, 10.12, 39.21], [2.64, 9.06, 39.0], [2.84, 6.4, 38.72], [0.27, 7.34, 38.59], [0.42, 11.28, 37.65], [1.31, 5.91, 37.52], [1.51, 9.84, 36.68], [-0.04, 0.14, 36.5], [-0.89, 8.16, 36.3], [1.88, 7.16, 36.11], [0.76, 8.66, 35.27], [-1.6, 9.53, 35.07], [2.61, 8.91, 34.23], [0.06, 10.03, 34.05], [0.29, 7.37, 33.86], [2.95, 6.21, 33.69], [-1.08, 1.64, 32.82], [-1.24, 6.91, 32.69], [-0.01, 0.22, 31.68], [1.64, 9.69, 31.63], [1.83, 7.06, 31.37], [-0.7, 8.19, 31.31], [3.51, 7.51, 30.35], [1.08, 8.5, 30.26], [-0.47, 8.89, 29.01], [2.21, 7.6, 28.86], [-5.38, 5.97, 41.39], [-3.94, 14.89, 40.97], [-4.09, 5.45, 40.1], [-2.3, 14.9, 39.93], [-7.5, 7.99, 39.21], [-4.78, 6.93, 39.0], [-0.34, 12.78, 38.72], [-2.91, 13.73, 38.59], [-7.0, 9.15, 37.65], [-1.87, 12.3, 37.52], [-5.91, 7.71, 36.68], [-3.22, 6.53, 36.5], [-4.07, 14.54, 36.3], [-1.3, 13.54, 36.11], [-2.42, 15.04, 35.27], [-4.78, 15.91, 35.07], [-4.82, 6.77, 34.2], [-7.36, 7.9, 34.03], [-2.9, 13.76, 33.88], [-0.2, 12.58, 33.71], [-4.27, 8.08, 32.82], [-4.43, 13.28, 32.71], [-3.18, 6.67, 31.71], [-5.78, 7.63, 31.53], [-1.25, 13.51, 31.52], [-3.91, 14.54, 31.25], [-3.82, 5.47, 30.44], [-6.17, 6.32, 30.22], [-3.47, 15.71, 29.11], [-4.69, 6.46, 28.92], [-3.26, 10.22, 41.39], [-6.06, 10.64, 40.97], [-1.97, 9.71, 40.1], [-4.43, 10.65, 39.93], [-5.38, 12.24, 39.21], [-2.66, 11.19, 39.0], [-2.46, 8.52, 38.72], [-5.03, 9.47, 38.59], [-4.88, 13.41, 37.65], [-3.99, 8.04, 37.52], [-3.79, 11.97, 36.68], [-1.1, 10.78, 36.5], [-6.19, 10.29, 36.3], [-3.42, 9.29, 36.11], [-4.54, 10.79, 35.27], [-6.9, 11.65, 35.07], [-2.71, 11.03, 34.24], [-5.24, 12.16, 34.05], [-5.06, 9.53, 33.88], [-2.36, 8.33, 33.71], [-2.13, 12.26, 32.81], [-6.55, 9.1, 32.64], [-1.08, 10.86, 31.78], [-3.63, 11.84, 31.59], [-3.45, 9.31, 31.53], [-5.93, 10.32, 31.22], [-1.83, 9.6, 30.34], [-4.25, 10.54, 30.08], [-5.16, 12.3, 29.47], [-3.3, 9.05, 29.16]], "relaxed_positions_A": [[-2.12, 14.9, 6.61], [-4.24, 14.89, 7.45], [-2.12, 8.54, 8.72], [-2.12, 12.74, 8.71], [-4.24, 6.38, 9.88], [0.0, 10.64, 9.84], [-2.12, 10.64, 11.11], [-2.12, 14.9, 11.1], [-4.24, 8.51, 12.33], [-4.24, 12.77, 12.33], [-2.12, 14.9, 13.55], [-2.12, 10.64, 13.55], [-4.24, 10.64, 14.78], [-4.24, 14.9, 14.78], [-2.12, 8.51, 16.0], [-2.12, 12.77, 16.0], [-4.24, 6.38, 17.22], [0.0, 10.64, 17.22], [-2.12, 10.64, 18.45], [-6.36, 6.38, 18.45], [-4.24, 8.51, 19.67], [-4.24, 12.77, 19.67], [-2.12, 14.9, 20.9], [-2.12, 10.64, 20.9], [-4.24, 10.64, 22.12], [-4.24, 14.9, 22.12], [-2.13, 8.53, 23.37], [-2.11, 12.79, 23.36], [-4.24, 6.41, 24.55], [0.05, 10.67, 24.64], [-2.11, 10.75, 25.61], [-2.14, 14.81, 25.73], [-4.31, 8.31, 27.25], [-4.44, 12.71, 27.11], [-1.85, 11.93, 28.89], [-3.59, 13.26, 29.81], [2.12, 6.38, 6.61], [-0.0, 6.38, 7.45], [-6.36, 8.54, 8.72], [-6.36, 12.74, 8.71], [-4.24, 14.9, 9.88], [-4.24, 10.64, 9.84], [-6.36, 10.64, 11.11], [2.12, 6.38, 11.1], [-8.48, 8.51, 12.33], [0.0, 4.26, 12.33], [2.12, 6.38, 13.55], [-6.36, 10.64, 13.55], [0.0, 2.13, 14.78], [0.0, 6.38, 14.78], [-6.36, 8.51, 16.0], [-6.36, 12.77, 16.0], [-4.24, 14.9, 17.22], [-4.24, 10.64, 17.22], [-6.36, 10.64, 18.45], [2.12, 6.38, 18.45], [-8.48, 8.51, 19.67], [0.0, 4.26, 19.67], [2.12, 6.38, 20.9], [-6.36, 10.64, 20.9], [0.0, 2.13, 22.12], [0.0, 6.38, 22.12], [-6.38, 8.48, 23.42], [-6.37, 12.72, 23.35], [-4.23, 14.81, 24.53], [-4.29, 10.6, 24.66], [-6.45, 10.55, 25.9], [2.12, 6.26, 25.66], [-4.38, 16.69, 27.12], [-0.0, 4.32, 26.99], [-6.53, 10.24, 28.3], [-0.17, 1.59, 29.43], [-2.12, 6.38, 6.61], [-4.24, 6.38, 7.45], [2.12, 8.54, 8.72], [-2.12, 4.23, 8.71], [-0.0, 6.38, 9.88], [0.0, 2.13, 9.84], [-2.12, 2.13, 11.11], [-2.12, 6.38, 11.1], [0.0, 8.51, 12.33], [-4.24, 4.26, 12.33], [-2.12, 6.38, 13.55], [2.12, 10.64, 13.55], [0.0, 10.64, 14.78], [-4.24, 6.38, 14.78], [2.12, 8.51, 16.0], [-2.12, 4.26, 16.0], [0.0, 6.38, 17.22], [0.0, 2.13, 17.22], [-2.12, 2.13, 18.45], [-2.12, 6.38, 18.45], [0.0, 8.51, 19.67], [-4.24, 4.26, 19.67], [-2.12, 6.38, 20.9], [2.12, 10.64, 20.9], [0.0, 10.64, 22.12], [-4.24, 6.38, 22.12], [2.14, 8.49, 23.37], [-2.12, 4.27, 23.38], [0.01, 6.37, 24.5], [-0.02, 2.1, 24.6], [-2.1, 2.14, 25.87], [-2.06, 6.49, 25.68], [0.19, 8.37, 26.96], [-3.96, 4.67, 27.16], [-2.12, 2.15, 28.33], [0.28, 11.3, 29.66], [-0.08, 3.86, 41.42], [-2.88, 4.28, 41.0], [1.21, 3.35, 40.13], [-1.25, 4.29, 39.96], [-2.2, 5.88, 39.24], [0.52, 4.83, 39.04], [0.72, 2.16, 38.75], [-1.85, 3.11, 38.63], [-1.7, 7.05, 37.68], [-0.82, 1.68, 37.56], [-0.61, 5.61, 36.71], [2.07, 4.42, 36.53], [-3.01, 3.93, 36.33], [-0.24, 2.93, 36.14], [-1.36, 4.43, 35.3], [-3.72, 5.29, 35.1], [0.46, 4.67, 34.24], [-2.07, 5.78, 34.06], [-1.84, 3.13, 33.9], [0.85, 1.97, 33.7], [1.01, 5.92, 32.81], [0.86, 11.19, 32.73], [2.11, 4.5, 31.84], [-0.52, 5.44, 31.61], [-0.26, 2.78, 31.43], [-2.85, 3.88, 31.26], [1.4, 3.45, 30.32], [-1.0, 4.16, 30.21], [-2.3, 5.35, 29.21], [0.62, 4.81, 29.19], [2.04, 8.12, 41.42], [-0.76, 8.53, 41.0], [3.33, 7.6, 40.13], [0.87, 8.54, 39.96], [-0.08, 10.14, 39.24], [2.64, 9.08, 39.04], [2.84, 6.42, 38.75], [0.27, 7.37, 38.63], [0.42, 11.31, 37.68], [1.3, 5.94, 37.56], [1.51, 9.87, 36.71], [-0.05, 0.17, 36.53], [-0.89, 8.18, 36.33], [1.88, 7.18, 36.14], [0.76, 8.68, 35.3], [-1.6, 9.55, 35.1], [2.58, 8.92, 34.26], [0.07, 10.05, 34.1], [0.26, 7.39, 33.9], [2.94, 6.24, 33.7], [-1.07, 1.65, 32.83], [-1.27, 6.91, 32.72], [0.02, 0.23, 31.74], [1.61, 9.71, 31.68], [1.76, 7.15, 31.36], [-0.69, 8.28, 31.43], [3.51, 7.55, 30.35], [0.92, 8.57, 30.26], [-0.69, 8.59, 29.05], [2.18, 7.58, 28.96], [-5.38, 5.99, 41.42], [-3.94, 14.92, 41.0], [-4.1, 5.47, 40.13], [-2.31, 14.93, 39.96], [-7.5, 8.01, 39.24], [-4.78, 6.95, 39.04], [-0.34, 12.8, 38.75], [-2.91, 13.75, 38.63], [-7.0, 9.18, 37.68], [-1.88, 12.32, 37.56], [-5.91, 7.74, 36.71], [-3.23, 6.55, 36.53], [-4.07, 14.57, 36.33], [-1.3, 13.57, 36.14], [-2.42, 15.07, 35.3], [-4.78, 15.93, 35.1], [-4.84, 6.79, 34.21], [-7.35, 7.92, 34.06], [-2.93, 13.77, 33.93], [-0.21, 12.58, 33.76], [-4.26, 8.08, 32.82], [-4.46, 13.32, 32.74], [-3.15, 6.64, 31.74], [-5.77, 7.68, 31.53], [-1.27, 13.58, 31.61], [-3.9, 14.6, 31.31], [-3.88, 5.45, 30.41], [-6.11, 6.32, 30.24], [-3.53, 15.67, 29.1], [-4.67, 6.56, 28.93], [-3.26, 10.25, 41.42], [-6.06, 10.66, 41.0], [-1.97, 9.73, 40.13], [-4.43, 10.67, 39.96], [-5.38, 12.27, 39.24], [-2.66, 11.21, 39.04], [-2.46, 8.55, 38.75], [-5.04, 9.5, 38.63], [-4.88, 13.43, 37.68], [-4.0, 8.07, 37.56], [-3.79, 11.99, 36.71], [-1.11, 10.81, 36.53], [-6.19, 10.31, 36.33], [-3.42, 9.31, 36.14], [-4.54, 10.81, 35.3], [-6.9, 11.68, 35.1], [-2.73, 11.05, 34.27], [-5.24, 12.18, 34.09], [-5.04, 9.54, 33.88], [-2.36, 8.35, 33.73], [-2.13, 12.3, 32.86], [-6.55, 9.11, 32.65], [-1.06, 10.92, 31.87], [-3.66, 11.83, 31.68], [-3.45, 9.27, 31.46], [-5.93, 10.37, 31.26], [-1.76, 9.61, 30.37], [-4.23, 10.65, 30.16], [-5.2, 12.36, 29.48], [-3.26, 9.4, 29.05]], "largest_force_eV_per_A": 0.054}, "notes_on_the_results": {"warnings": ["The Fermi level has reached r²SCAN's own valence band, whose carriers hold it back, so the barriers are less sure. The edges are read just behind the relaxed atoms.", "A negative barrier's size isn't reliable, since the edges were corrected after the charge had settled, and the k-mesh misses the band's extremum. It means that there is little or no barrier, and that the other is about the gap.", "The joined cell has rearranged, moving an atom of Cu in SrCuAs by 2.7 Å and an atom of O in MoO₂ by 1.8 Å, and another search could end elsewhere.", "The crystals have begun to react or mix, and the values include that. These atoms have lost at least half of their shortest bonds to their own crystal, and are bonded to the other: 1 Cu of SrCuAs (from As to O)."]}, "run_times": ["structure search with the learned potential PET-MAD and D3 (228 atoms): 761 s on 16 vCPUs (AMD EPYC).", "r²SCAN+rVV10 potentials and edges of a bulk crystal in our DFT code (6 atoms): 8 s on 16 vCPUs (AMD EPYC).", "HSE06 band edges of a bulk crystal in our DFT code (6 atoms): 10 s on 16 vCPUs (AMD EPYC).", "r²SCAN+rVV10 relaxation of a slab in our DFT code, 3 runs (108 to 228 atoms): 99 to 1,377 s each on 16 vCPUs (AMD EPYC).", "r²SCAN+rVV10 single point of a slab in our DFT code (228 atoms): 589 s on 60 vCPUs (Intel Xeon).", "r²SCAN+rVV10 single point of a slab in our DFT code, 2 runs (108 to 120 atoms): 125 to 234 s each on 16 vCPUs (AMD EPYC, Intel Xeon)."]}